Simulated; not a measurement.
{"material": "Pmc2₁ AlInN₂(100) [wurtzite (11-20)] on P-4m2 AlInAs₂(112) [zincblende (110)]", "family": "junctions of semiconductors and insulators", "design": {"substrate": "AlInAs2", "film": "AlInN2", "fit": 1}, "method": "One abrupt interface between two stoichiometric slabs in vacuum, at 0 K, with the film strained to the substrate. Indices are on the axes of each space group's standard setting. Each crystal was relaxed beforehand in r²SCAN+rVV10 in VASP. The learned potential PET-MAD ranked its faces and endings, and with D3 chose the arrangement, and but for magnetic metals and some other magnets set the film's thinning and inner displacements and each slab's far face, which DFT holds as they are. r²SCAN+rVV10 in our DFT code (PAW, 480 eV, dipole correction) relaxed up to 6 Å on each side of the interface, and the same atoms of each slab alone, for up to three pairs of endings. The values are those of the pair with the highest work of separation less the cost of its two cuts, which is the potential's less what the bare slabs gain in DFT. Band edges are those of the unstrained bulk crystals in HSE06, plus any spin–orbit shift from r²SCAN in VASP, lined up by the atoms' potentials in each slab's middle, and followed to the interface along any field there.", "check_against_measurements": {"summary": "The valence offsets were compared with published measurements on 103 pairs, whatever face was measured, and the conduction offsets on 40, many of them derived from measured gaps. They were 0.91 and 0.93 eV off (root mean square). Half of the valence offsets were within 0.38 eV, but 19 missed by over 1 eV, and the worst by 3.9 eV. Sorted afterwards, those with a face that is said to be made neutral by a partly filled plane, or with a warning of a field, did no better than predicting no change, and those with a gap of over 6 eV were about 1.2 eV off. The work and the dipole are unchecked. About a fifth of the library was added after this comparison: most of its magnets, ordered alloys and semimetals, every crystal of over 24 atoms, and those with Pr, Nd or a noble gas.", "properties": {"valence offset": {"bar": "missed, with a mean error in a change of 0.92 eV, against a bar of 0.35 and 1.76 for predicting no change", "least_change_taken_as_resolved": "0.95 eV"}, "conduction offset": {"bar": "missed, with a mean error in a change of 0.70 eV, against a bar of 0.35 and 1.42 for predicting no change", "least_change_taken_as_resolved": "0.95 eV"}}}, "warnings": ["Under this face, AlInN₂'s ordered cell has planes with unlike shares of In and Al, where a random alloy's are alike. So its bare levels and the values belong to this ordering and ending, and needn't be the alloy's.", "AlInAs₂ is a small ordered cell, which stands for a crystal whose mixed atoms are usually disordered. Its gap and band edges may differ from a random one's by a few tenths of an eV.", "AlInN₂ is a small ordered cell, which stands for a crystal whose mixed atoms are usually disordered. Its gap and band edges may differ from a random one's by a few tenths of an eV.", "Nothing tests how far the two crystals would react in time, or whether this interface could be grown. Other faces, endings or oxygen contents can give very different values."], "substrate": {"formula": "AlInAs2", "space_group": "P-4m2", "lattice_lengths_A": [4.14, 4.14, 5.898], "face": "(112)", "cells_in_the_ending": 1, "outer_planes_before_relaxing": "AlInAs₂, AlInAs₂ at 2.2 Å", "on_the_relaxed_bare_face": "each element's outermost atom lies at a depth of 0.0 Å for As, 0.7 Å for In and 0.8 Å for Al", "hse06_gap_eV": 1.4, "r2scan_rvv10_gap_without_spin_orbit_coupling_eV": 1.22, "spin_orbit_coupling_included": true, "bare_ionisation_energy_eV": 5.35, "bare_electron_affinity_eV": 3.95}, "film": {"formula": "AlInN2", "space_group": "Pmc2_1", "lattice_lengths_A": [3.288, 5.762, 5.368], "face": "(100)", "cells_in_the_ending": 1, "outer_planes_before_relaxing": "In₂N₂, Al₂N₂ at 1.6 Å", "on_the_relaxed_bare_face": "each element's outermost atom lies at a depth of 0.0 Å for N, 0.0 Å for In and 1.5 Å for Al", "note": "The lattice lengths are the unstrained crystal's, and the bare levels the strained film's.", "hse06_gap_eV": 2.51, "r2scan_rvv10_gap_without_spin_orbit_coupling_eV": 1.75, "spin_orbit_coupling_included": true, "bare_ionisation_energy_eV": 5.91, "bare_electron_affinity_eV": 3.4}, "fit": "3 cells of AlInN₂(100) on 2 of AlInAs₂(112), with [010] along [1-10], in 97.3 Å² and 232 atoms; the film is strained by +3.2% and +1.6% in the plane and −1.3% along its normal", "values": {"valence_offset_eV": -1.06, "conduction_offset_eV": 0.06, "work_of_separation_J_per_m2": 1.4, "shortest_distance_across_A": 1.86, "interface_dipole_eV": -0.5, "alignment": "between types I and II, as the two conduction edges are nearly level"}, "standard_errors": {}, "definitions": {"valence_offset_eV": "The film's valence edge less the substrate's.", "conduction_offset_eV": "The film's conduction edge less the substrate's.", "work_of_separation_J_per_m2": "The energy to part the interface into two relaxed slabs, with the film still strained.", "shortest_distance_across_A": "The shortest distance between an atom of the substrate and one of the film.", "interface_dipole_eV": "How far joining raises the film's levels against the substrate's, from where a common vacuum level puts them."}, "search": ["the learned potential PET-MAD, with D3's dispersion, relaxed 64 placings of 2 pairs of endings, and has a work of separation of 1.42 J/m² for this one", "AlInAs₂ ends, before relaxing and in one cell of its face, in AlInAs₂, AlInAs₂ at 2.2 Å", "AlInN₂ ends, before relaxing and in one cell of its face, in In₂N₂, Al₂N₂ at 1.6 Å", "AlInAs₂'s indices are on its ordered cell's axes, and its (112) is the (110) face of its parent zincblende", "AlInN₂'s indices are on its ordered cell's axes, and its (100) is the (11-20) face of its parent wurtzite"], "other_endings": ["in the same DFT with AlInN₂ ending in Al₂N₂, In₂N₂ at 1.6 Å, which ranks 0.30 J/m² behind: valence offset −1.47 eV, conduction offset −0.35 eV, dipole −0.03 eV and work of separation 1.10 J/m², with a bare ionisation energy of 6.79 eV for AlInN₂ and N–Al nearest across (its joined cell's furthest atom, of Al, moved 1.27 Å; less sure, for a rearranged joined cell)"], "bonding": "shortest distance across 1.86 Å (N–Al, the film's atom first); contacts within 1.17 times their covalent radii and 0.7 Å of both atoms' shortest: N–Al 2.1 per nm² at 1.86–1.87 Å, N–As 2.1 per nm² at 1.94–1.98 Å, N–In 1.0 per nm² at 2.24 Å, In–As 2.1 per nm² at 2.57 Å, In–In 2.1 per nm² at 2.61–2.79 Å", "structure": {"cell_A": [[5.855, 0.0, 0.0], [0.0, 16.621, 0.0], [0.0, 0.0, 53.76]], "symbols": "As In Al As As In Al As As In Al As As In Al As As In Al As As In Al As As In Al As As In Al As As In Al As As In Al As As In Al As As In Al As As In Al As As In Al As As In Al As As In Al As As In Al As As In Al As As In Al As As In Al As As In Al As As In Al As Al Al N N In In N N Al Al N N In In N N Al Al N N In In N N Al Al N N In In N N Al Al N N In In N N Al Al N N In In N N Al Al N N In In N N Al Al N N In In N N Al Al N N In In N N Al Al N N In In N N Al Al N N In In N N Al Al N N In In N N Al Al N N In In N N Al Al N N In In N N Al Al N N In In N N Al Al N N In In N N Al Al N N In In N N Al Al N N In In N N", "substrate_atoms": 88, "positions_from_the_learned_potential_A": [[4.31, 1.82, 6.5], [5.43, 4.05, 7.26], [5.42, 8.14, 7.31], [4.11, 6.2, 6.68], [1.46, 8.08, 8.83], [2.95, 1.93, 8.78], [2.93, 6.1, 8.83], [1.48, 4.1, 9.02], [4.37, 6.02, 10.87], [5.83, 8.2, 11.0], [5.84, 4.03, 11.0], [4.35, 2.05, 11.04], [1.46, 3.96, 12.96], [2.93, 6.12, 13.05], [2.93, 1.97, 13.05], [1.46, 8.29, 13.14], [4.39, 1.9, 15.04], [5.85, 4.06, 15.13], [0.0, 8.22, 15.13], [4.39, 6.23, 15.22], [1.46, 8.14, 17.12], [2.93, 2.0, 17.21], [2.93, 6.16, 17.21], [1.46, 4.17, 17.3], [4.39, 6.08, 19.2], [0.0, 8.25, 19.28], [5.85, 4.09, 19.28], [4.39, 2.11, 19.37], [1.46, 4.02, 21.27], [2.93, 6.19, 21.36], [2.93, 2.03, 21.36], [1.46, 0.04, 21.45], [4.44, 2.0, 23.24], [0.02, 4.18, 23.47], [0.08, 8.27, 23.53], [4.39, 6.32, 23.63], [1.55, 8.21, 25.65], [2.72, 2.06, 25.15], [3.05, 6.15, 25.72], [1.45, 4.28, 25.73], [4.59, 5.69, 27.87], [5.58, 16.55, 27.22], [0.27, 3.47, 27.78], [4.32, 2.13, 27.14], [4.31, 10.13, 6.5], [5.43, 12.36, 7.26], [5.42, 16.45, 7.31], [4.11, 14.51, 6.68], [1.46, 16.39, 8.83], [2.95, 10.24, 8.78], [2.93, 14.41, 8.83], [1.48, 12.41, 9.02], [4.37, 14.33, 10.87], [5.83, 16.51, 11.0], [5.84, 12.34, 11.0], [4.35, 10.36, 11.04], [1.46, 12.27, 12.96], [2.93, 14.44, 13.05], [2.93, 10.28, 13.05], [1.46, 16.6, 13.14], [4.39, 10.21, 15.04], [5.85, 12.37, 15.13], [0.0, 16.53, 15.13], [4.39, 14.54, 15.22], [1.46, 16.45, 17.12], [2.93, 10.31, 17.21], [2.93, 14.47, 17.21], [1.46, 12.48, 17.3], [4.39, 14.39, 19.2], [0.0, 16.56, 19.28], [5.85, 12.4, 19.28], [4.39, 10.42, 19.37], [1.46, 12.33, 21.27], [2.93, 14.5, 21.36], [2.93, 10.34, 21.36], [1.46, 8.35, 21.45], [4.39, 10.21, 23.43], [0.01, 12.35, 23.46], [5.79, 16.57, 23.32], [4.44, 14.54, 23.43], [1.4, 16.45, 25.23], [3.06, 10.43, 25.69], [2.83, 14.47, 25.23], [1.46, 12.5, 25.67], [4.24, 14.36, 27.15], [0.04, 8.17, 27.79], [0.35, 13.16, 27.8], [4.56, 10.88, 28.0], [0.11, 2.36, 46.97], [4.55, 5.13, 46.97], [0.15, 0.59, 47.26], [4.5, 3.36, 47.26], [1.34, 5.22, 45.74], [3.31, 2.45, 45.74], [1.24, 3.0, 45.62], [3.42, 0.23, 45.62], [0.32, 2.42, 44.0], [4.34, 5.18, 44.0], [0.2, 0.49, 44.05], [4.46, 3.25, 44.04], [1.31, 5.2, 42.41], [3.34, 2.4, 42.41], [1.23, 2.98, 42.41], [3.43, 0.18, 42.41], [0.33, 2.43, 40.79], [4.32, 5.17, 40.79], [0.17, 0.5, 40.79], [4.46, 3.25, 40.79], [1.31, 5.2, 39.17], [3.34, 2.4, 39.17], [1.23, 2.98, 39.17], [3.43, 0.18, 39.17], [0.33, 2.43, 37.55], [4.32, 5.17, 37.55], [0.17, 0.5, 37.55], [4.46, 3.25, 37.55], [1.31, 5.2, 35.92], [3.34, 2.4, 35.92], [1.23, 2.98, 35.92], [3.43, 0.18, 35.92], [0.33, 2.43, 34.3], [4.32, 5.17, 34.3], [0.17, 0.5, 34.3], [4.46, 3.25, 34.3], [1.32, 5.18, 32.71], [3.33, 2.4, 32.67], [1.19, 2.99, 32.63], [3.39, 0.21, 32.79], [0.24, 2.46, 31.02], [4.35, 5.2, 31.08], [0.06, 0.55, 31.06], [4.39, 3.3, 30.96], [1.43, 5.36, 29.49], [3.19, 2.24, 29.44], [1.15, 3.18, 29.4], [3.07, 0.2, 29.88], [0.11, 13.44, 46.97], [4.55, 16.21, 46.97], [0.15, 11.67, 47.26], [4.5, 14.44, 47.26], [1.34, 16.3, 45.74], [3.31, 13.53, 45.74], [1.24, 14.08, 45.62], [3.42, 11.31, 45.62], [0.32, 13.5, 44.0], [4.34, 16.26, 44.0], [0.2, 11.57, 44.05], [4.46, 14.33, 44.04], [1.31, 16.28, 42.41], [3.34, 13.48, 42.41], [1.23, 14.06, 42.41], [3.43, 11.26, 42.41], [0.33, 13.51, 40.79], [4.32, 16.25, 40.79], [0.17, 11.58, 40.79], [4.46, 14.33, 40.79], [1.31, 16.28, 39.17], [3.34, 13.48, 39.17], [1.23, 14.06, 39.17], [3.43, 11.26, 39.17], [0.33, 13.51, 37.55], [4.32, 16.25, 37.55], [0.17, 11.58, 37.55], [4.46, 14.33, 37.55], [1.31, 16.28, 35.92], [3.34, 13.48, 35.92], [1.23, 14.06, 35.92], [3.43, 11.26, 35.92], [0.33, 13.51, 34.3], [4.32, 16.25, 34.3], [0.17, 11.58, 34.3], [4.46, 14.33, 34.3], [1.29, 16.32, 32.63], [3.3, 13.51, 32.7], [1.2, 14.06, 32.65], [3.41, 11.28, 32.69], [0.28, 13.45, 31.08], [4.24, 16.28, 31.16], [0.18, 11.54, 31.09], [4.45, 14.34, 31.06], [1.17, 16.25, 29.39], [3.26, 13.68, 29.42], [1.12, 13.79, 29.39], [3.45, 11.32, 29.5], [0.11, 7.9, 46.97], [4.55, 10.67, 46.97], [0.15, 6.13, 47.26], [4.5, 8.9, 47.26], [1.34, 10.76, 45.74], [3.31, 7.99, 45.74], [1.24, 8.54, 45.62], [3.42, 5.77, 45.62], [0.32, 7.96, 44.0], [4.34, 10.72, 44.0], [0.2, 6.03, 44.05], [4.46, 8.79, 44.04], [1.31, 10.74, 42.41], [3.34, 7.94, 42.41], [1.23, 8.52, 42.41], [3.43, 5.72, 42.41], [0.33, 7.97, 40.79], [4.32, 10.71, 40.79], [0.17, 6.04, 40.79], [4.46, 8.79, 40.79], [1.31, 10.74, 39.17], [3.34, 7.94, 39.17], [1.23, 8.52, 39.17], [3.43, 5.72, 39.17], [0.33, 7.97, 37.55], [4.32, 10.71, 37.55], [0.17, 6.04, 37.55], [4.46, 8.79, 37.55], [1.31, 10.74, 35.92], [3.34, 7.94, 35.92], [1.23, 8.52, 35.92], [3.43, 5.72, 35.92], [0.33, 7.97, 34.3], [4.32, 10.71, 34.3], [0.17, 6.04, 34.3], [4.46, 8.79, 34.3], [1.32, 10.72, 32.73], [3.35, 7.95, 32.67], [1.25, 8.52, 32.71], [3.43, 5.74, 32.66], [0.35, 8.0, 31.12], [4.34, 10.73, 31.14], [0.2, 6.08, 31.05], [4.5, 8.83, 31.05], [1.29, 10.78, 29.43], [3.4, 8.19, 29.31], [1.31, 8.58, 29.55], [3.51, 5.92, 29.46]], "relaxed_positions_A": [[4.31, 1.82, 6.5], [5.43, 4.05, 7.26], [5.42, 8.14, 7.31], [4.11, 6.2, 6.68], [1.46, 8.08, 8.83], [2.95, 1.93, 8.78], [2.93, 6.1, 8.83], [1.48, 4.1, 9.02], [4.37, 6.02, 10.87], [5.83, 8.2, 11.0], [5.84, 4.03, 11.0], [4.35, 2.05, 11.04], [1.46, 3.96, 12.96], [2.93, 6.12, 13.05], [2.93, 1.97, 13.05], [1.46, 8.29, 13.14], [4.39, 1.9, 15.04], [5.85, 4.06, 15.13], [0.0, 8.22, 15.13], [4.39, 6.23, 15.22], [1.46, 8.14, 17.12], [2.93, 2.0, 17.21], [2.93, 6.16, 17.21], [1.46, 4.17, 17.3], [4.39, 6.08, 19.2], [0.0, 8.25, 19.28], [5.85, 4.09, 19.28], [4.39, 2.11, 19.37], [1.46, 4.02, 21.27], [2.93, 6.19, 21.36], [2.93, 2.03, 21.36], [1.46, 0.04, 21.45], [4.43, 2.0, 23.24], [0.01, 4.19, 23.48], [0.12, 8.28, 23.58], [4.39, 6.34, 23.63], [1.6, 8.22, 25.71], [2.68, 2.06, 25.13], [3.08, 6.13, 25.74], [1.42, 4.28, 25.74], [4.63, 5.55, 27.86], [5.61, 16.63, 27.23], [0.22, 3.44, 27.8], [4.28, 2.13, 27.1], [4.31, 10.13, 6.5], [5.43, 12.36, 7.26], [5.42, 16.45, 7.31], [4.11, 14.51, 6.68], [1.46, 16.39, 8.83], [2.95, 10.24, 8.78], [2.93, 14.41, 8.83], [1.48, 12.41, 9.02], [4.37, 14.33, 10.87], [5.83, 16.51, 11.0], [5.84, 12.34, 11.0], [4.35, 10.36, 11.04], [1.46, 12.27, 12.96], [2.93, 14.44, 13.05], [2.93, 10.28, 13.05], [1.46, 16.6, 13.14], [4.39, 10.21, 15.04], [5.85, 12.37, 15.13], [0.0, 16.53, 15.13], [4.39, 14.54, 15.22], [1.46, 16.45, 17.12], [2.93, 10.31, 17.21], [2.93, 14.47, 17.21], [1.46, 12.48, 17.3], [4.39, 14.39, 19.2], [0.0, 16.56, 19.28], [5.85, 12.4, 19.28], [4.39, 10.42, 19.37], [1.46, 12.33, 21.27], [2.93, 14.5, 21.36], [2.93, 10.34, 21.36], [1.46, 8.35, 21.45], [4.39, 10.2, 23.45], [0.03, 12.34, 23.49], [5.77, 16.57, 23.32], [4.43, 14.52, 23.43], [1.38, 16.45, 25.19], [3.13, 10.46, 25.78], [2.82, 14.47, 25.24], [1.45, 12.5, 25.72], [4.18, 14.53, 27.16], [-0.07, 8.17, 27.81], [0.25, 13.26, 27.81], [4.77, 11.11, 27.97], [0.11, 2.33, 46.96], [4.54, 5.1, 46.96], [0.15, 0.57, 47.25], [4.5, 3.34, 47.25], [1.34, 5.19, 45.74], [3.31, 2.42, 45.74], [1.24, 2.98, 45.62], [3.41, 0.21, 45.61], [0.32, 2.39, 43.99], [4.33, 5.15, 44.0], [0.19, 0.46, 44.04], [4.46, 3.23, 44.04], [1.31, 5.18, 42.41], [3.34, 2.37, 42.41], [1.23, 2.96, 42.41], [3.43, 0.15, 42.41], [0.33, 2.4, 40.79], [4.32, 5.14, 40.79], [0.17, 0.48, 40.79], [4.46, 3.22, 40.79], [1.31, 5.18, 39.16], [3.34, 2.37, 39.16], [1.23, 2.96, 39.16], [3.43, 0.15, 39.16], [0.33, 2.4, 37.54], [4.32, 5.14, 37.54], [0.17, 0.48, 37.54], [4.46, 3.22, 37.54], [1.31, 5.18, 35.92], [3.34, 2.37, 35.92], [1.23, 2.96, 35.92], [3.43, 0.15, 35.92], [0.33, 2.4, 34.3], [4.32, 5.14, 34.3], [0.17, 0.48, 34.29], [4.46, 3.22, 34.3], [1.31, 5.14, 32.69], [3.33, 2.36, 32.64], [1.19, 2.95, 32.64], [3.38, 0.17, 32.8], [0.24, 2.43, 31.01], [4.35, 5.17, 31.05], [0.06, 0.53, 31.06], [4.39, 3.27, 30.96], [1.42, 5.4, 29.45], [3.17, 2.24, 29.42], [1.14, 3.19, 29.4], [3.08, 0.2, 29.89], [0.11, 13.41, 46.96], [4.54, 16.18, 46.96], [0.15, 11.65, 47.25], [4.5, 14.42, 47.25], [1.34, 16.28, 45.74], [3.31, 13.5, 45.74], [1.24, 14.06, 45.62], [3.41, 11.29, 45.61], [0.32, 13.47, 43.99], [4.33, 16.23, 44.0], [0.19, 11.54, 44.04], [4.46, 14.31, 44.04], [1.31, 16.26, 42.41], [3.34, 13.45, 42.41], [1.23, 14.04, 42.41], [3.43, 11.23, 42.41], [0.33, 13.48, 40.79], [4.32, 16.22, 40.79], [0.17, 11.56, 40.79], [4.46, 14.3, 40.79], [1.31, 16.26, 39.16], [3.34, 13.45, 39.16], [1.23, 14.04, 39.16], [3.43, 11.23, 39.16], [0.33, 13.48, 37.54], [4.32, 16.22, 37.54], [0.17, 11.56, 37.54], [4.46, 14.3, 37.54], [1.31, 16.26, 35.92], [3.34, 13.45, 35.92], [1.23, 14.04, 35.92], [3.43, 11.23, 35.92], [0.33, 13.48, 34.3], [4.32, 16.22, 34.3], [0.17, 11.56, 34.29], [4.46, 14.3, 34.3], [1.29, 16.3, 32.61], [3.31, 13.49, 32.68], [1.19, 14.03, 32.64], [3.42, 11.26, 32.68], [0.27, 13.44, 31.06], [4.24, 16.27, 31.15], [0.2, 11.52, 31.05], [4.43, 14.31, 31.04], [1.18, 16.23, 29.38], [3.24, 13.65, 29.38], [1.1, 13.82, 29.38], [3.48, 11.34, 29.45], [0.11, 7.87, 46.96], [4.54, 10.64, 46.96], [0.15, 6.11, 47.25], [4.5, 8.88, 47.25], [1.34, 10.74, 45.74], [3.31, 7.96, 45.74], [1.24, 8.52, 45.62], [3.41, 5.75, 45.61], [0.32, 7.93, 43.99], [4.33, 10.69, 44.0], [0.19, 6.0, 44.04], [4.46, 8.77, 44.04], [1.31, 10.72, 42.41], [3.34, 7.91, 42.41], [1.23, 8.5, 42.41], [3.43, 5.69, 42.41], [0.33, 7.94, 40.79], [4.32, 10.68, 40.79], [0.17, 6.02, 40.79], [4.46, 8.76, 40.79], [1.31, 10.72, 39.16], [3.34, 7.91, 39.16], [1.23, 8.5, 39.16], [3.43, 5.69, 39.16], [0.33, 7.94, 37.54], [4.32, 10.68, 37.54], [0.17, 6.02, 37.54], [4.46, 8.76, 37.54], [1.31, 10.72, 35.92], [3.34, 7.91, 35.92], [1.23, 8.5, 35.92], [3.43, 5.69, 35.92], [0.33, 7.94, 34.3], [4.32, 10.68, 34.3], [0.17, 6.02, 34.29], [4.46, 8.76, 34.3], [1.32, 10.7, 32.7], [3.34, 7.93, 32.65], [1.24, 8.49, 32.71], [3.43, 5.72, 32.65], [0.33, 7.97, 31.12], [4.35, 10.7, 31.1], [0.19, 6.05, 31.06], [4.48, 8.81, 31.06], [1.33, 10.68, 29.41], [3.4, 8.15, 29.25], [1.29, 8.5, 29.56], [3.52, 5.86, 29.43]], "largest_force_eV_per_A": 0.026}, "run_times": ["structure search with the learned potential PET-MAD and D3 (232 atoms): 763 s on 16 vCPUs (AMD EPYC).", "r²SCAN+rVV10 potentials and edges of a bulk crystal in our DFT code, 2 runs (4 to 8 atoms): 4 to 5 s each on 16 vCPUs (AMD EPYC).", "HSE06 band edges of a bulk crystal in our DFT code, 2 runs (4 to 8 atoms): 7 to 9 s each on 16 vCPUs (AMD EPYC).", "r²SCAN+rVV10 relaxation of a slab in our DFT code, 5 runs (88 to 232 atoms): 109 to 2,891 s each on 16 vCPUs (AMD EPYC).", "r²SCAN+rVV10 single point of a slab in our DFT code, 5 runs (88 to 232 atoms): 89 to 819 s each on 16 vCPUs (AMD EPYC, Intel Xeon)."]}